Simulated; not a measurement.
{"series": "The slip by 1/2[1 -1 0] on (1 1 1), in the shuffle set in zinc-blende GaSb, by normal strain", "what_changes": "the normal strain", "about": "These values are gathered from the members' own records, and the series may have further members that aren't given here. A pair of members is compared in the methods that have both. The methods disagree on it if two put it in opposite orders, each by more than any stated margin, and it's otherwise too close to tell if one is within that margin. Signs are counted likewise. A percentage is null where the mean size is within the margin. Agreement between methods doesn't show that they're right.", "quantities": [{"quantity": "the highest energy on the straight path, in mJ/m²", "methods_and_checks": [{"for": ["−3% of normal strain", "+3% of normal strain"], "about": "r²SCAN relaxed a member in the DFT code, with plane waves and PAW, and any other functional is a single point on that structure, scaled to its own volume but for HSE06 and TASK. The strain lies along the normal, with the plane's lattice held. Every functional's energy is at r²SCAN's constant normal stress, and counts the work done against that, which is most of the strain's effect, so their agreement on it says little. The energy of slip hasn't been checked against measurements. The effect of strain or of carriers hasn't been checked against measurements."}, {"for": ["none"], "about": "r²SCAN relaxed a member in the DFT code, with plane waves and PAW, and any other functional is a single point on that structure, scaled to its own volume but for HSE06 and TASK. The energy of slip hasn't been checked against measurements."}], "members": [{"member": "−3% of normal strain", "note": "In HSE06 the DFT code warned of gap_may_close. That is a numerical caution on a cell with little or no gap, and not a finding.", "r2SCAN": 1080.0, "HSE06": 1103.0, "PBEsol": 869.0, "LDA": 909.0}, {"member": "none", "note": "In HSE06 the DFT code warned of gap_may_close. That is a numerical caution on a cell with little or no gap, and not a finding.", "r2SCAN": 1058.0, "HSE06": 1098.0, "PBEsol": 871.0, "LDA": 910.0}, {"member": "+3% of normal strain", "note": "In HSE06 the DFT code warned of gap_may_close. That is a numerical caution on a cell with little or no gap, and not a finding.", "r2SCAN": 1009.0, "HSE06": 1058.0, "PBEsol": 847.0, "LDA": 889.0}], "agreement": {"margin": 5.0, "all methods": {"on_each_member's_sign": {"agree": 3, "disagree": 0}, "on_each_pair's_order": {"agree": 2, "disagree": 0, "too_close_to_tell": 1}}, "HSE06 against r2SCAN": {"on_each_member's_sign": {"agree": 3, "disagree": 0}, "on_each_pair's_order": {"agree": 2, "disagree": 0, "too_close_to_tell": 1}, "mean_difference": 37.3, "mean_absolute_difference_as_percent_of_the_mean_size": 3.6, "mean_absolute_difference_in_changes_between_members_as_percent_of_their_mean_size": 36.6}, "PBEsol against r2SCAN": {"on_each_member's_sign": {"agree": 3, "disagree": 0}, "on_each_pair's_order": {"agree": 2, "disagree": 0, "too_close_to_tell": 1}, "mean_difference": -187.0, "mean_absolute_difference_as_percent_of_the_mean_size": 17.8, "mean_absolute_difference_in_changes_between_members_as_percent_of_their_mean_size": 69.0}, "LDA against r2SCAN": {"on_each_member's_sign": {"agree": 3, "disagree": 0}, "on_each_pair's_order": {"agree": 2, "disagree": 0, "too_close_to_tell": 1}, "mean_difference": -146.0, "mean_absolute_difference_as_percent_of_the_mean_size": 13.9, "mean_absolute_difference_in_changes_between_members_as_percent_of_their_mean_size": 71.8}}}, {"quantity": "the highest energy on the path that relaxes sideways, in mJ/m²", "methods_and_checks": [{"for": ["−3% of normal strain", "+3% of normal strain"], "about": "r²SCAN relaxed a member in the DFT code, with plane waves and PAW, and any other functional is a single point on that structure, scaled to its own volume but for HSE06 and TASK. The strain lies along the normal, with the plane's lattice held. Every functional's energy is at r²SCAN's constant normal stress, and counts the work done against that, which is most of the strain's effect, so their agreement on it says little. The energy of slip hasn't been checked against measurements. The effect of strain or of carriers hasn't been checked against measurements."}, {"for": ["none"], "about": "r²SCAN relaxed a member in the DFT code, with plane waves and PAW, and any other functional is a single point on that structure, scaled to its own volume but for HSE06 and TASK. The energy of slip hasn't been checked against measurements."}], "members": [{"member": "−3% of normal strain", "note": "In HSE06 the DFT code warned of gap_may_close. That is a numerical caution on a cell with little or no gap, and not a finding.", "r2SCAN": 968.0, "HSE06": 995.0, "PBEsol": 746.0, "LDA": 780.0}, {"member": "none", "note": "In HSE06 the DFT code warned of gap_may_close. That is a numerical caution on a cell with little or no gap, and not a finding.", "r2SCAN": 981.0, "HSE06": 1028.0, "PBEsol": 782.0, "LDA": 814.0}, {"member": "+3% of normal strain", "note": "In HSE06 the DFT code warned of gap_may_close. That is a numerical caution on a cell with little or no gap, and not a finding.", "r2SCAN": 964.0, "HSE06": 1021.0, "PBEsol": 792.0, "LDA": 826.0}], "agreement": {"margin": 5.0, "all methods": {"on_each_member's_sign": {"agree": 3, "disagree": 0}, "on_each_pair's_order": {"agree": 1, "disagree": 1, "too_close_to_tell": 1}}, "HSE06 against r2SCAN": {"on_each_member's_sign": {"agree": 3, "disagree": 0}, "on_each_pair's_order": {"agree": 2, "disagree": 0, "too_close_to_tell": 1}, "mean_difference": 43.7, "mean_absolute_difference_as_percent_of_the_mean_size": 4.5, "mean_absolute_difference_in_changes_between_members_as_percent_of_their_mean_size": 176.5}, "PBEsol against r2SCAN": {"on_each_member's_sign": {"agree": 3, "disagree": 0}, "on_each_pair's_order": {"agree": 1, "disagree": 1, "too_close_to_tell": 1}, "mean_difference": -198.0, "mean_absolute_difference_as_percent_of_the_mean_size": 20.4, "mean_absolute_difference_in_changes_between_members_as_percent_of_their_mean_size": 294.1}, "LDA against r2SCAN": {"on_each_member's_sign": {"agree": 3, "disagree": 0}, "on_each_pair's_order": {"agree": 1, "disagree": 1, "too_close_to_tell": 1}, "mean_difference": -164.0, "mean_absolute_difference_as_percent_of_the_mean_size": 16.9, "mean_absolute_difference_in_changes_between_members_as_percent_of_their_mean_size": 294.1}}}]}